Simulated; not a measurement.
{"formula": "CrRh4Ga3", "space_group": "R-3m", "property": "plasma frequency and Fermi velocity", "method": {"name": "r²SCAN", "program": "The DFT code and BoltzTraP2 26.3.1", "known_error": "In our tests on 28 metals, its plasma frequencies missed the measured ones by 13% in the median and were mostly too high, most of all in the magnets Fe and FeSn, at 1.7 and 2.6 times the measured."}, "notes": ["BoltzTraP2 interpolated the bands from 787 irreducible k-points. The sums over the Fermi surface are at 300 K, without spin–orbit coupling, averaged over magnetic domains. The plasma frequency is Drude's, unscreened. All electrons are taken to have one mean free path λ, which isn't calculated. Correlations that make electrons heavier are left out.", "These are the figures of the magnetic order that is given, and can change much with that order.", "The remaining notes are on the crystal's structure and ground state.", "r²SCAN can give a metal moments that are too large, or that the real one lacks, and can choose the wrong order."], "caution": "The crystal's structure or ground state is in some doubt; see the notes after the results.", "values": {"plasma_frequency_eV": 1.89, "rms_fermi_velocity_1e5_m_per_s": 2.21, "resistivity_times_mean_free_path_1e-16_ohm_m2": 34.3, "lowest_plasma_frequency_eV": 1.32, "highest_plasma_frequency_eV": 2.12, "resistivity_times_mean_free_path_along_best_axis_1e-16_ohm_m2": 27.7, "resistivity_times_mean_free_path_along_worst_axis_1e-16_ohm_m2": 65.2}, "structure": {"cell": {"a": 4.261, "c": 20.767}, "sites": [["Cr", "3a", 0, 0, 0], ["Rh", "6c", 0, 0, 0.1268], ["Rh", "6c", 0, 0, 0.3782], ["Ga", "3b", 0, 0, 0.5], ["Ga", "6c", 0, 0, 0.2543]], "relaxed_in": "r²SCAN", "starting_structure": "a guess, made by putting other elements into another crystal's structure, and relaxing or resizing it with learned potentials"}, "ground_state": {"method": "r²SCAN", "program": "dft", "energy_above_hull_meV_per_atom": 0, "magnetic_order": "antiferromagnetic"}, "notes_on_the_results": {"notes": ["The plasma frequency is 2.12 eV in the ab plane and 1.32 along c, with a root mean square of 1.89. On their own k-mesh, these sums have 0.38 states per eV and atom at the Fermi level.", "The resistivity times λ is 27.7 × 10⁻¹⁶ Ω m² in the ab plane and 65.2 along c, with a harmonic mean of 34.3.", "The remaining notes are on the crystal's structure and ground state.", "In its magnetic order, a distortion strains the crystal by up to 0.2%, which is averaged out in the structure that is given."]}, "run_times": {"this_property": ["r²SCAN single point with band energies, 6 runs (16 atoms, 432 k-points, spin-polarised): from 37 s (bands at 112 k-points) to 92 s (bands at 320 k-points) on 16 vCPUs (AMD EPYC), summing to 6.7 min.", "BoltzTraP2, band interpolation and Boltzmann transport, 3 runs (16 atoms, 16 bands): from 4 s (112 irreducible k-points) to 5 s (787 irreducible k-points) on 4 vCPUs (Intel Xeon), summing to 13 s.", "Together these used 1.8 vCPU-hours."]}}